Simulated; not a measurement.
{"series": "Thermal ALD on θ-CuAl₂(101) from Cu(acac)2", "what_changes": "the co-reactant", "about": "These values are gathered from the members' own records, and the series may have further members that aren't given here. A pair of members is compared in the methods that have both. The methods disagree on it if two put it in opposite orders, each by more than any stated margin, and it's otherwise too close to tell if one is within that margin. Signs are counted likewise. A percentage is null where the mean size is within the margin. Agreement between methods doesn't show that they're right.", "quantities": [{"quantity": "the width of the film's window of self-limited growth up to 400 °C, in K (25 for each temperature in it)", "methods_and_checks": ["Our own mean-field simulations of thermal ALD on one face of the film, every 25 °C from 50 to 650 °C, with rate constants from plane-wave DFT: rev-vdW-DF2's structures and vibrations, and each functional's single points. Doses are 10 Pa of the precursor for 2 s and 100 Pa of each co-reactant for 10 s. optB88-vdW is close kin to rev-vdW-DF2, and RPBE has no dispersion, which can give a molecule a false barrier to landing. The model has only the film's own surface and buries free carbon only where a quantity says so, so it can miss the decomposition that ends a real window. It assumes that by-products never return, so that an uphill cycle can run, that a dose of Si or B limits itself, and that just one layer of a compound film can react in a cycle, and mixes freely. It also assumes that H and a co-reactant's own species don't crowd the precursor's, though in DFT's layers they do. Many windows rest on that, so a note gives rev-vdW-DF2's value with shared crowding where it differs. Each cycle has its own list of steps, whose choice can change a carbon-bearing precursor's growth hundreds of times, and decide whether there is any. A full layer can jam, since a step's products need their whole size in it, which can give a false lack of growth. Growth can be very sensitive to those sizes: making one residue 7% smaller cut one cycle's a hundredfold, and giving fragments that differ only in H their own sizes, in place of one, moved some onsets by over 200 K, in several functionals alike. Growth counts as the film's where it's near its composition, the precursor doesn't go on depositing with its residues, and no one foreign solid stays favoured, with over one atom a nm² of its foreign elements on the face, through all the doses (in unlimited growth, the precursor's) of the last cycle, or of most of the last ones where they swing. One usually is after some dose, so a real film may be impure. Growth doesn't count as self-limited where a longer dose of the precursor, or of a co-reactant with Al or Zn, was found to raise the deposit steeply, to several layers. All four functionals put every checked deposition from a halide, a carbonyl or RuO4 too far uphill, by about half of its enthalpy's mean size, so a lack of growth, or etching, may be false even where they agree. This model missed our pass mark against published processes (70% of each outcome right, and temperatures within 50 K, better than guessing their median and 75% in order). So did an earlier version, whose cases guided its changes. It ran at its own doses, on flat faces, and is fitted to no case, but wasn't built blind to any. Growth counted, self-limited or not, at any temperature that the paper tried, unless one foreign solid stayed favoured. The figures are rev-vdW-DF2's. Its new cases are too few for a pass. Of 6 processes that grew the metal, it grew it in 3, but all of those are just old cases with one more dose. In 6 that grew an oxide or a nitride, it grew no metal, but nothing else either. For 7 precursors, its temperatures of decomposition were a mean 219 K from the published ones (42% of the absolute temperature; +162 K with its sign), or 120 K (23%; +40 K) if their carbon can become graphite, against 85 K for guessing their median. Many of the published ones are only upper bounds, and one is disputed. On the old cases, which are no test of the changes, it grew the metal in 19 of the 24 that did (RPBE in 4, and rev-vdW-DF2 in 2 if every adsorbate crowds every other), and wrongly in 3 of the 11 that didn't. It was off by 78 K (16%; +58 K) in 18 lowest reported temperatures of growth, against 47 K for guessing, and by 267 K (50%; +255 K) in 8 of decomposition, or 126 K (24%; +37 K) with graphite, against 86 K. Temperatures outside 50 to 650 °C count as those ends, and without graphite 9 of the 15 precursors didn't decompose below 650 °C. Most of the processes that grew the metal burn the ligands of Ru, Rh or Ir, and none confirms the model's growth from a chloride, or of a silicide or an aluminide. The model also missed our pass mark on published processes for Co, Cu, Ni, Pt, W and four nitrides, with no silicide or aluminide among them. They were listed beforehand, but the model was then changed after runs on closely related cycles, and a few weren't calculated. In rev-vdW-DF2 it grew the metal in 13 of 15 that did (7 if every adsorbate crowds every other, and 4 in RPBE), though two of those were only a Cu precursor's own decomposition. The count stayed at 13 until more of nitrogen's steps were added, which made it 14, but that came after these results had been seen, so the gain is no test. It grew the metal in just 2 of 12 more that had been set aside as poorer tests. It grew a conducting nitride in 2 of 10 that did, and only from 450 °C. Of 28 that gave an oxide, another nitride or nothing, it wrongly grew the conductor in 11 (4 with that crowding), and nothing in 14. With O₂ or O₃ as the only co-reactant, all 12 processes of Co, Cu, Ni and W really gave oxides, but it gave the metal in 7. It was off by a mean 122 K (23% of the absolute temperature; +89 K with its sign) in 11 lowest reported temperatures of growth, most of all on the nitrides, against 79 K for guessing their median. In 11 temperatures of decomposition, many only bounds and none on Cu or Ni, it was off by 264 K (51%; +264 K), or 135 K (26%; +84 K) with graphite, against 66 K. Those figures count as 650 °C the 2 that didn't grow below that, and the 7 that didn't decompose (1 with graphite)."], "members": [{"member": "Al(C2H5)3", "note": "Any metal from the precursor by itself grows at this compound face's rates, though it would soon cover the face, so such growth may be false. As the precursor lands, a ligand already lets go of much of its hold on the metal, so its binding includes that, and its first barriers aren't those of the whole molecule. Whether a search finds such a form is partly chance, and can make similar precursors' binding differ by over 2 eV. The precursor's carbon has no sink in the model's main runs, so any that stays shuts the face, and limits the growth by assumption. A lack of deposition by the precursor alone, or a window's upper end, is therefore no sign that it's stable. In the other limit, if its carbon can also become graphite with no barrier, which may be too easy, the precursor alone still stops up to 650 °C in rev-vdW-DF2. Other residues, or fragments that don't reach bare C, can still shut the face, so that is no sign of stability either. At 400 °C in rev-vdW-DF2; 400 °C in optB88-vdW the cycles don't settle, but swing, and their mean is given. Such swings need the model's uniform layer, and may not be real. Near or below the simulated amounts of Cu* and O*, DFT's layers rebuild the face or react, so their saturation is unsure, and a real face may go on reacting.", "rev-vdW-DF2": 0.0, "r²SCAN+rVV10": 0.0, "optB88-vdW": 0.0, "RPBE": 0.0}, {"member": "Al(CH3)2Cl and then H2", "note": "Any metal from the precursor by itself grows at this compound face's rates, though it would soon cover the face, so such growth may be false. As the precursor lands, a ligand already lets go of much of its hold on the metal, so its binding includes that, and its first barriers aren't those of the whole molecule. Whether a search finds such a form is partly chance, and can make similar precursors' binding differ by over 2 eV. The precursor's carbon has no sink in the model's main runs, so any that stays shuts the face, and limits the growth by assumption. A lack of deposition by the precursor alone, or a window's upper end, is therefore no sign that it's stable. In the other limit, if its carbon can also become graphite with no barrier, which may be too easy, the precursor alone still stops up to 650 °C in rev-vdW-DF2. Other residues, or fragments that don't reach bare C, can still shut the face, so that is no sign of stability either. Growth counts as self-limited at 650 °C in optB88-vdW; 325 °C in RPBE, but may not be saturated, since at up to 100 K less the deposit rises steeply with a longer dose. At 225 °C in r²SCAN+rVV10; 375 °C in RPBE the cycles don't settle, but swing, and their mean is given. Such swings need the model's uniform layer, and may not be real. Near or below the simulated amounts of Cu* and O*, DFT's layers rebuild the face or react, so their saturation is unsure, and a real face may go on reacting.", "rev-vdW-DF2": 0.0, "r²SCAN+rVV10": 0.0, "optB88-vdW": 0.0, "RPBE": 0.0}, {"member": "Al(CH3)3", "note": "Any metal from the precursor by itself grows at this compound face's rates, though it would soon cover the face, so such growth may be false. As the precursor lands, a ligand already lets go of much of its hold on the metal, so its binding includes that, and its first barriers aren't those of the whole molecule. Whether a search finds such a form is partly chance, and can make similar precursors' binding differ by over 2 eV. The precursor's carbon has no sink in the model's main runs, so any that stays shuts the face, and limits the growth by assumption. A lack of deposition by the precursor alone, or a window's upper end, is therefore no sign that it's stable. In the other limit, if its carbon can also become graphite with no barrier, which may be too easy, the precursor alone still stops up to 650 °C in rev-vdW-DF2. Other residues, or fragments that don't reach bare C, can still shut the face, so that is no sign of stability either. At 250 °C in r²SCAN+rVV10, where no growth is given, Cu starts to deposit within 200 more cycles, though perhaps not as the pure film. A functional was run so long at one temperature at most, so growth may start late at others too. At 250 and 400 °C in rev-vdW-DF2; 275 to 300 °C in r²SCAN+rVV10; 250 to 275 and 375 to 400 °C in optB88-vdW; 300 and 375 °C in RPBE the cycles don't settle, but swing, and their mean is given. Such swings need the model's uniform layer, and may not be real. Near or below the simulated amounts of Cu* and O*, DFT's layers rebuild the face or react, so their saturation is unsure, and a real face may go on reacting.", "rev-vdW-DF2": 0.0, "r²SCAN+rVV10": 0.0, "optB88-vdW": 0.0, "RPBE": 0.0}, {"member": "Al(CH3)3 and then H2", "note": "Any metal from the precursor by itself grows at this compound face's rates, though it would soon cover the face, so such growth may be false. As the precursor lands, a ligand already lets go of much of its hold on the metal, so its binding includes that, and its first barriers aren't those of the whole molecule. Whether a search finds such a form is partly chance, and can make similar precursors' binding differ by over 2 eV. The precursor's carbon has no sink in the model's main runs, so any that stays shuts the face, and limits the growth by assumption. A lack of deposition by the precursor alone, or a window's upper end, is therefore no sign that it's stable. In the other limit, if its carbon can also become graphite with no barrier, which may be too easy, the precursor alone still stops up to 650 °C in rev-vdW-DF2. Other residues, or fragments that don't reach bare C, can still shut the face, so that is no sign of stability either. At 200 °C in r²SCAN+rVV10, where no growth is given, Cu starts to deposit within 200 more cycles, though perhaps not as the pure film. A functional was run so long at one temperature at most, so growth may start late at others too. At 225 to 275 °C in r²SCAN+rVV10; 325 °C in optB88-vdW; 300 to 375 °C in RPBE the cycles don't settle, but swing, and their mean is given. Such swings need the model's uniform layer, and may not be real. Near or below the simulated amounts of Cu* and O*, DFT's layers rebuild the face or react, so their saturation is unsure, and a real face may go on reacting.", "rev-vdW-DF2": 0.0, "r²SCAN+rVV10": 0.0, "optB88-vdW": 0.0, "RPBE": 0.0}, {"member": "Al(CH3CH(CH2)CH3)3", "note": "Any metal from the precursor by itself grows at this compound face's rates, though it would soon cover the face, so such growth may be false. As the precursor lands, a ligand already lets go of much of its hold on the metal, so its binding includes that, and its first barriers aren't those of the whole molecule. Whether a search finds such a form is partly chance, and can make similar precursors' binding differ by over 2 eV. The precursor's carbon has no sink in the model's main runs, so any that stays shuts the face, and limits the growth by assumption. A lack of deposition by the precursor alone, or a window's upper end, is therefore no sign that it's stable. In the other limit, if its carbon can also become graphite with no barrier, which may be too easy, the precursor alone still stops up to 650 °C in rev-vdW-DF2. Other residues, or fragments that don't reach bare C, can still shut the face, so that is no sign of stability either. Near or below the simulated amounts of O*, DFT's layers rebuild the face or react, so their saturation is unsure, and a real face may go on reacting.", "rev-vdW-DF2": 0.0, "r²SCAN+rVV10": 0.0, "optB88-vdW": 0.0, "RPBE": 0.0}, {"member": "Al(N(CH3)2)3 and then H2", "note": "Any metal from the precursor by itself grows at this compound face's rates, though it would soon cover the face, so such growth may be false. As the precursor lands, a ligand already lets go of much of its hold on the metal, so its binding includes that, and its first barriers aren't those of the whole molecule. Whether a search finds such a form is partly chance, and can make similar precursors' binding differ by over 2 eV. The precursor's carbon has no sink in the model's main runs, so any that stays shuts the face, and limits the growth by assumption. A lack of deposition by the precursor alone, or a window's upper end, is therefore no sign that it's stable. In the other limit, if its carbon can also become graphite with no barrier, which may be too easy, the precursor alone still stops up to 650 °C in rev-vdW-DF2. Other residues, or fragments that don't reach bare C, can still shut the face, so that is no sign of stability either. At 275 °C in RPBE the cycles don't settle, but swing, and their mean is given. Such swings need the model's uniform layer, and may not be real. Near or below the simulated amounts of Cu* and O*, DFT's layers rebuild the face or react, so their saturation is unsure, and a real face may go on reacting.", "rev-vdW-DF2": 0.0, "r²SCAN+rVV10": 0.0, "optB88-vdW": 0.0, "RPBE": 0.0}, {"member": "AlCl3 and then H2", "note": "Any metal from the precursor by itself grows at this compound face's rates, though it would soon cover the face, so such growth may be false. As the precursor lands, a ligand already lets go of much of its hold on the metal, so its binding includes that, and its first barriers aren't those of the whole molecule. Whether a search finds such a form is partly chance, and can make similar precursors' binding differ by over 2 eV. The precursor's carbon has no sink in the model's main runs, so any that stays shuts the face, and limits the growth by assumption. A lack of deposition by the precursor alone, or a window's upper end, is therefore no sign that it's stable. In the other limit, if its carbon can also become graphite with no barrier, which may be too easy, the precursor alone still stops up to 650 °C in rev-vdW-DF2. Other residues, or fragments that don't reach bare C, can still shut the face, so that is no sign of stability either. No calculated solid limits how fast AlHCl2 can leave, so that volatility is assumed. Near or below the simulated amounts of Cu*, C*, Cl* and O*, DFT's layers rebuild the face or react, so their saturation is unsure, and a real face may go on reacting.", "rev-vdW-DF2": 0.0, "r²SCAN+rVV10": 0.0, "optB88-vdW": 0.0, "RPBE": 0.0}, {"member": "AlH(CH3)2", "note": "Any metal from the precursor by itself grows at this compound face's rates, though it would soon cover the face, so such growth may be false. As the precursor lands, a ligand already lets go of much of its hold on the metal, so its binding includes that, and its first barriers aren't those of the whole molecule. Whether a search finds such a form is partly chance, and can make similar precursors' binding differ by over 2 eV. The precursor's carbon has no sink in the model's main runs, so any that stays shuts the face, and limits the growth by assumption. A lack of deposition by the precursor alone, or a window's upper end, is therefore no sign that it's stable. In the other limit, if its carbon can also become graphite with no barrier, which may be too easy, the precursor alone still stops up to 650 °C in rev-vdW-DF2. Other residues, or fragments that don't reach bare C, can still shut the face, so that is no sign of stability either. At 225 °C in rev-vdW-DF2; 225 °C in optB88-vdW; 175 to 200 °C in RPBE the cycles don't settle, but swing, and their mean is given. Such swings need the model's uniform layer, and may not be real. Near or below the simulated amounts of O*, DFT's layers rebuild the face or react, so their saturation is unsure, and a real face may go on reacting.", "rev-vdW-DF2": 0.0, "r²SCAN+rVV10": 0.0, "optB88-vdW": 0.0, "RPBE": 0.0}, {"member": "AlH3(N(CH3)3)", "note": "Any metal from the precursor by itself grows at this compound face's rates, though it would soon cover the face, so such growth may be false. As the precursor lands, a ligand already lets go of much of its hold on the metal, so its binding includes that, and its first barriers aren't those of the whole molecule. Whether a search finds such a form is partly chance, and can make similar precursors' binding differ by over 2 eV. The precursor's carbon has no sink in the model's main runs, so any that stays shuts the face, and limits the growth by assumption. A lack of deposition by the precursor alone, or a window's upper end, is therefore no sign that it's stable. In the other limit, if its carbon can also become graphite with no barrier, which may be too easy, the precursor alone still stops up to 650 °C in rev-vdW-DF2. Other residues, or fragments that don't reach bare C, can still shut the face, so that is no sign of stability either. Near or below the simulated amounts of O*, DFT's layers rebuild the face or react, so their saturation is unsure, and a real face may go on reacting.", "rev-vdW-DF2": 0.0, "r²SCAN+rVV10": 0.0, "optB88-vdW": 0.0, "RPBE": 0.0}, {"member": "AlI3 and then H2", "note": "Any metal from the precursor by itself grows at this compound face's rates, though it would soon cover the face, so such growth may be false. As the precursor lands, a ligand already lets go of much of its hold on the metal, so its binding includes that, and its first barriers aren't those of the whole molecule. Whether a search finds such a form is partly chance, and can make similar precursors' binding differ by over 2 eV. The precursor's carbon has no sink in the model's main runs, so any that stays shuts the face, and limits the growth by assumption. A lack of deposition by the precursor alone, or a window's upper end, is therefore no sign that it's stable. In the other limit, if its carbon can also become graphite with no barrier, which may be too easy, the precursor alone still stops up to 650 °C in rev-vdW-DF2. Other residues, or fragments that don't reach bare C, can still shut the face, so that is no sign of stability either. At 50 °C in RPBE the cycles don't settle, but swing, and their mean is given. Such swings need the model's uniform layer, and may not be real. Up to 400 °C the film is etched as CuI in only some functionals (350 to 400 °C in RPBE), so that may be their error. At 350 °C that gas's vapour pressure is about 1e-5 Pa in rev-vdW-DF2, 1e-9 Pa in r²SCAN+rVV10, 1e-6 Pa in optB88-vdW and 1e2 Pa in RPBE. Near or below the simulated amounts of Cu*, I* and O*, DFT's layers rebuild the face or react, so their saturation is unsure, and a real face may go on reacting.", "rev-vdW-DF2": 0.0, "r²SCAN+rVV10": 0.0, "optB88-vdW": 0.0, "RPBE": 0.0}], "agreement": {"margin": 25.0, "all methods but RPBE": {"on_each_member's_sign": {"agree": 0, "disagree": 0, "too_close_to_tell": 10}, "on_each_pair's_order": {"agree": 0, "disagree": 0, "too_close_to_tell": 45}}, "all methods": {"on_each_member's_sign": {"agree": 0, "disagree": 0, "too_close_to_tell": 10}, "on_each_pair's_order": {"agree": 0, "disagree": 0, "too_close_to_tell": 45}}, "r²SCAN+rVV10 against rev-vdW-DF2": {"on_each_member's_sign": {"agree": 0, "disagree": 0, "too_close_to_tell": 10}, "on_each_pair's_order": {"agree": 0, "disagree": 0, "too_close_to_tell": 45}, "mean_difference": 0.0, "mean_absolute_difference_as_percent_of_the_mean_size": null, "mean_absolute_difference_in_changes_between_members_as_percent_of_their_mean_size": null}, "optB88-vdW against rev-vdW-DF2": {"on_each_member's_sign": {"agree": 0, "disagree": 0, "too_close_to_tell": 10}, "on_each_pair's_order": {"agree": 0, "disagree": 0, "too_close_to_tell": 45}, "mean_difference": 0.0, "mean_absolute_difference_as_percent_of_the_mean_size": null, "mean_absolute_difference_in_changes_between_members_as_percent_of_their_mean_size": null}, "RPBE against rev-vdW-DF2": {"on_each_member's_sign": {"agree": 0, "disagree": 0, "too_close_to_tell": 10}, "on_each_pair's_order": {"agree": 0, "disagree": 0, "too_close_to_tell": 45}, "mean_difference": 0.0, "mean_absolute_difference_as_percent_of_the_mean_size": null, "mean_absolute_difference_in_changes_between_members_as_percent_of_their_mean_size": null}}}]}